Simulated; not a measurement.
{"subject": "Diffusion of S in place of Al, with one Al vacancy, along the coincidence interface of Al3Sc(111) with Ti-terminated TiN(111)", "series": ["Vacancies, alone or with a guest, diffusing along the coincidence interface of Al3Sc(111) with Ti-terminated TiN(111), in which the moving element changes", "Diffusion of S in place of Al, with one Al vacancy, along interfaces of Al3Sc (L12), in which the liner or cap changes"], "method": "Plane-wave PAW r²SCAN, at a cutoff of 510 eV, with no spin–orbit coupling, zero-point energy, tunnelling or entropy. The periodic cell has 156 sites and one defect, 10.0 Å from its images. Its size is fixed, as are the atoms at its second interface, 14.3 Å away through the Al3Sc and 9.7 Å on the other side. The perfect crystal's cell has 108 sites, and meshes that are about as dense. A learned potential proposed the defect's forms and the hops between them, some of several atoms at once, from 4.5 Å into the Al3Sc, where heights are negative, to 1.0 Å beyond the interface. The guest wasn't tried on the sites of the TiN or inside that, where it may lie lower. An optimiser of ours then relaxed on r²SCAN's forces the forms that might be lowest, and the forms and saddles of the lowest routes, aiming at 0.03 eV/Å, on 4 k-points and with a Gaussian smearing of 0.25 eV. Those runs had no spin. It passed by those of the host's hops that the potential, corrected by the case's DFT results, put about 0.3 eV or more under their route's top. Hops in which atoms pass from site to site in a ring round the cell, or that take an antisite about half its width from the rest of the defect, were left out. Each relaxed hop was traced from end to end, in steps that move no atom by more than about 1 Å, so a short one may have no points but its ends and its top. No frequencies were calculated. Each energy is a single point on 28 k-points, with a search for lower electronic states, extrapolated from a smearing of 0.15 eV. There the program solves a few k-points and interpolates to the rest, and the search's trials take a coarser mesh. The other methods are such single points on r²SCAN's deciding structures, on 28 k-points, scaled to their own volume of Al3Sc: PBEsol (480 eV, lengths × 0.9961) and RPBE (480 eV, lengths × 1.0128). Lengths, charges and moments are r²SCAN's. A route is a chain of hops that carries S on without end, at least partly along the named direction, and its migration barrier is its highest point over that defect's lowest form. A guest and its vacancy or extra atom travel together, within about half the cell's width, so routes on which they part are left out. Of the host's atoms only Al was sent from site to site, so forms and routes with antisites weren't sought, though any that turned up count. They could raise or lower the barrier. Each migration barrier counts from the lowest state in its own cell, so where the interface binds the mover it can have a higher one than the crystal and still carry more.", "known_errors": "In random cases without a gap, a second search, twice as hard and on another potential, changed the easiest direction's value by 0.03 eV on average (2% of the mean value), and by over 0.1 eV in 4 of 32, and the other direction's by 0.02 eV on average (1% of the mean value), and by over 0.1 eV in 3 of 32. In tests, mostly of metals' grain boundaries, a new search in a cell of about twice the area changed the easiest direction's value by 0.15 eV on average (8% of the mean value), and by over 0.1 eV in 7 of 12, and the other direction's by 0.13 eV on average (6% of the mean value), and by over 0.1 eV in 3 of 11. One ordered boundary or interface at 0 K isn't a real one, which is more disordered and has many routes. ", "lab_check": "This sort missed its lab check, of activation energies along wires' interfaces. Differences between liners or caps were off by 0.39 eV, or 128% of their measured size. Real liners and caps are often amorphous, and ours are crystals.", "clean_interface": {"method": "r²SCAN", "surface_cells_of_wire_and_partner": [1, 4], "angle_between_their_shortest_lattice_vectors_deg": 0.0, "wire_strain_percent": 0, "partner_principal_strains_percent": [-3.4, -3.4], "wire_thickness_A": 14.3, "partner_thickness_A": 9.7, "wire_atoms_in_a_full_layer": 12, "wire_atoms_added_at_the_interface": 0, "wires_outer_layers": [{"atoms": 12, "spacing_from_the_partners_first_layer_A": 2.33}], "pairs_across_the_interface": {"Al-N": {"shortest_A": 3.82}, "Al-Ti": {"shortest_A": 2.82, "within_3.37_A": {"pairs_per_nm2": 31.1, "mean_A": 2.82}}, "Sc-N": {"shortest_A": 4.02}, "Sc-Ti": {"shortest_A": 3.0, "within_3.96_A": {"pairs_per_nm2": 10.4, "mean_A": 3.0}}}, "work_of_separation_J_m2": 3.97, "work_of_parting_one_layer_within_the_wire_J_m2": 2.72, "found_by": "learned potentials' searches over translations and the number of the wire's formula units, with the lowest forms relaxed in r²SCAN. The orientation and termination were chosen, and the interface was kept sharp."}, "in_the_perfect_crystal": [{"defect": "S in place of Al, with one Al vacancy", "searched": {"PET-MAD": {"starts": 32, "forms": 14, "paths": 42}, "r²SCAN": {"forms": 3, "paths": 3}}, "forms": [{"form": "A", "S": {"neighbours_A": {"Al": [2.57, 2.58, 2.66], "Sc": [2.76, 2.77, 2.85, 2.86]}, "next_atom_beyond_those_A": 3.38, "Voronoi_volume_A3": 18.8, "from_the_nearest_Al_site_A": 0.59, "Bader_charge_e": -1.63}, "emptiest_Al_site_before_it_was_emptied": {"neighbours_A": {"Sc": [2.89, 2.89, 2.89, 2.89], "Al": [2.89, 2.89, 2.89, 2.89, 2.89, 2.89, 2.89, 2.89]}, "next_atom_beyond_those_A": 4.09, "Voronoi_volume_A3": 17.1}, "nearest_atom_to_that_site_now_A": 2.48, "S_to_that_A": 2.48, "over_the_lowest_form_eV": {"r²SCAN": 0.0}}, {"form": "B", "S": {"neighbours_A": {"Al": [2.64, 2.64, 2.64, 2.65], "Sc": [2.78, 2.78, 2.83, 2.83]}, "next_atom_beyond_those_A": 3.35, "Voronoi_volume_A3": 16.9, "from_the_nearest_Al_site_A": 0.52, "Bader_charge_e": -1.7}, "emptiest_Al_site_before_it_was_emptied": {"neighbours_A": {"Sc": [2.89, 2.89, 2.89, 2.89], "Al": [2.89, 2.89, 2.89, 2.89, 2.89, 2.89, 2.89, 2.89]}, "next_atom_beyond_those_A": 4.09, "Voronoi_volume_A3": 17.1}, "nearest_atom_to_that_site_now_A": 2.85, "S_to_that_A": 4.1, "over_the_lowest_form_eV": {"r²SCAN": 0.63}}], "main_hops": [{"hop": 1, "between_forms": ["A", "A"], "atoms_that_move_A": [["S", 2.0]], "S_at_the_top": {"neighbours_A": {"Al": [2.42, 2.43], "Sc": [2.55, 2.56]}, "next_atom_beyond_those_A": 3.06, "Voronoi_volume_A3": 20.6, "Bader_charge_e": -1.56}, "top_over_its_two_ends_eV": {"r²SCAN": [0.39, 0.39]}, "top_over_the_lowest_form_eV": {"r²SCAN": 0.39}}, {"hop": 2, "between_forms": ["A", "B"], "atoms_that_move_A": [["Al", 2.94]], "Al_at_the_top": {"neighbours_A": {"Al": [2.51, 2.51, 2.78, 2.88], "Sc": [2.82, 2.82]}, "next_atom_beyond_those_A": 3.49, "Voronoi_volume_A3": 21.2, "Bader_charge_e": -0.81}, "top_over_its_two_ends_eV": {"r²SCAN": [1.4, 0.77]}, "top_over_the_lowest_form_eV": {"r²SCAN": 1.4}}], "lowest_route_in_any_direction": {"hops_in_a_repeat": 7, "repeat_A": 4.09, "highest_hop": 2, "migration_barrier_eV": {"r²SCAN": 1.4, "PBEsol": 1.35, "RPBE": 1.23}}}], "at_the_interface": [{"defect": "S in place of Al, with one Al vacancy", "searched": {"PET-MAD": {"starts": 50, "forms": 19, "paths": 67}, "r²SCAN": {"forms": 5, "paths": 6, "further_tops_looked_at": 1}}, "forms": [{"form": "A", "S": {"height_A": -0.79, "neighbours_A": {"Ti": [2.51, 2.52, 2.56], "Sc": [2.71, 2.81], "Al": [2.89, 2.89]}, "next_atom_beyond_those_A": 3.17, "Voronoi_volume_A3": 17.5, "from_the_nearest_Al_site_A": 0.34}, "emptiest_Al_site_before_it_was_emptied": {"height_A": -3.58, "neighbours_A": {"Sc": [2.83, 2.87, 2.89, 2.89], "Al": [2.85, 2.85, 2.91, 2.91, 2.93, 2.93, 2.96, 2.96]}, "next_atom_beyond_those_A": 4.08, "Voronoi_volume_A3": 17.2}, "nearest_atom_to_that_site_now_A": 2.63, "S_to_that_A": 3.21, "over_the_lowest_form_eV": {"r²SCAN": 0.0}}, {"form": "B", "S": {"height_A": -3.91, "neighbours_A": {"Al": [2.61, 2.73, 2.92, 3.17, 3.25], "Sc": [2.64, 2.68, 2.7, 2.83]}, "next_atom_beyond_those_A": 3.38, "Voronoi_volume_A3": 18.3, "from_the_nearest_Al_site_A": 0.45}, "emptiest_Al_site_before_it_was_emptied": {"height_A": -3.58, "neighbours_A": {"Sc": [2.83, 2.87, 2.89, 2.89], "Al": [2.85, 2.85, 2.91, 2.91, 2.93, 2.93, 2.96, 2.96]}, "next_atom_beyond_those_A": 4.08, "Voronoi_volume_A3": 17.2}, "nearest_atom_to_that_site_now_A": 2.59, "S_to_that_A": 2.67, "over_the_lowest_form_eV": {"r²SCAN": 0.22}}, {"form": "C", "S": {"height_A": -3.27, "neighbours_A": {"Al": [2.62, 2.63, 2.78], "Sc": [2.7, 2.7, 2.73, 2.88]}, "next_atom_beyond_those_A": 3.36, "Voronoi_volume_A3": 18.9, "from_the_nearest_Al_site_A": 0.54}, "emptiest_Al_site_before_it_was_emptied": {"height_A": -3.58, "neighbours_A": {"Sc": [2.83, 2.87, 2.89, 2.89], "Al": [2.85, 2.85, 2.91, 2.91, 2.93, 2.93, 2.96, 2.96]}, "next_atom_beyond_those_A": 4.08, "Voronoi_volume_A3": 17.2}, "nearest_atom_to_that_site_now_A": 2.46, "S_to_that_A": 2.46, "over_the_lowest_form_eV": {"r²SCAN": 0.41}}, {"form": "D", "S": {"height_A": -3.8, "neighbours_A": {"Sc": [2.64, 2.67, 2.69, 2.73], "Al": [2.79, 2.82, 2.99, 3.07, 3.08, 3.14, 3.27, 3.28]}, "next_atom_beyond_those_A": 3.89, "Voronoi_volume_A3": 17.2, "from_the_nearest_Al_site_A": 0.28}, "emptiest_Al_site_before_it_was_emptied": {"height_A": -3.58, "neighbours_A": {"Sc": [2.83, 2.87, 2.89, 2.89], "Al": [2.85, 2.85, 2.91, 2.91, 2.93, 2.93, 2.96, 2.96]}, "next_atom_beyond_those_A": 4.08, "Voronoi_volume_A3": 17.2}, "nearest_atom_to_that_site_now_A": 2.49, "S_to_that_A": 5.62, "over_the_lowest_form_eV": {"r²SCAN": 0.72}}], "main_hops": [{"hop": 1, "between_forms": ["B", "B"], "atoms_that_move_A": [["S", 2.36]], "S_at_the_top": {"height_A": -3.9, "neighbours_A": {"Al": [2.36, 2.56, 3.01, 3.02], "Sc": [2.5, 2.53]}, "next_atom_beyond_those_A": 3.67, "Voronoi_volume_A3": 20.5}, "top_over_its_two_ends_eV": {"r²SCAN": [0.64, 0.64]}, "top_over_the_lowest_form_eV": {"r²SCAN": 0.87}}, {"hop": 2, "between_forms": ["one that isn't listed", "C"], "atoms_that_move_A": [["Al", 2.85]], "Al_at_the_top": {"height_A": -3.98, "neighbours_A": {"Al": [2.53, 2.54, 2.85, 2.85], "Sc": [2.75, 2.81]}, "next_atom_beyond_those_A": 3.56, "Voronoi_volume_A3": 21.6}, "top_over_the_lowest_form_eV": {"r²SCAN": 1.38}}, {"hop": 3, "between_forms": ["D", "C"], "atoms_that_move_A": [["Al", 2.86]], "Al_at_the_top": {"height_A": -3.98, "neighbours_A": {"Al": [2.5, 2.53, 2.86, 2.91], "Sc": [2.74, 2.77]}, "next_atom_beyond_those_A": 3.56, "Voronoi_volume_A3": 21.4}, "top_over_its_two_ends_eV": {"r²SCAN": [0.71, 1.02]}, "top_over_the_lowest_form_eV": {"r²SCAN": 1.43}}], "lowest_route_along_[10-1]": {"hops_in_a_repeat": 16, "repeat_A": {"[10-1]": 2.89, "[-12-1]": 5.01}, "highest_hop": 3, "migration_barrier_eV": {"r²SCAN": 1.43, "PBEsol": 1.38, "RPBE": 1.23}}, "lowest_route_along_[-12-1]": {"hops_in_a_repeat": 16, "repeat_A": {"[10-1]": 2.89, "[-12-1]": 5.01}, "highest_hop": 3, "migration_barrier_eV": {"r²SCAN": 1.43, "PBEsol": 1.38, "RPBE": 1.23}}}], "result": {"in the perfect crystal": {"migration_barrier_eV": {"r²SCAN": 1.4, "PBEsol": 1.35, "RPBE": 1.23}}, "along [10-1]": {"migration_barrier_eV": {"r²SCAN": 1.43, "PBEsol": 1.38, "RPBE": 1.23}}, "along [-12-1]": {"migration_barrier_eV": {"r²SCAN": 1.43, "PBEsol": 1.38, "RPBE": 1.23}}, "segregation_energy_eV_negative_if_bound": {"r²SCAN": -0.47, "PBEsol": -0.47, "RPBE": -0.34}, "easiest_top_over_the_lowest_state_in_the_perfect_crystal_eV": {"r²SCAN": 0.96, "PBEsol": 0.92, "RPBE": 0.88}, "easiest_direction_less_the_perfect_crystal_eV": {"r²SCAN": 0.03, "PBEsol": 0.03, "RPBE": 0.0}, "agreement": "In r²SCAN, PBEsol and RPBE the difference is within 0.05 eV of zero.", "with_the_segregation_energy_counted": {"about": "That difference plus the segregation energy is the change in the activation energy of the flux that this defect carries, while it's dilute and in equilibrium with the perfect crystal. A strongly bound one soon fills its sites, and then gains less. Another defect may carry more.", "easiest_direction_less_the_perfect_crystal_eV": {"r²SCAN": -0.44, "PBEsol": -0.43, "RPBE": -0.35}, "agreement": "The methods agree on the sign. In r²SCAN, PBEsol and RPBE that flux has a lower activation energy along the interface. They span 0.09 eV, or 20% of the largest."}, "log10_rates": {"about": "The common logarithm of (kT/h) exp(−E/kT), per second, with that migration barrier as E. The prefactor is assumed, and entropies and correlation are left out, so it may be off by a few powers of ten. It's for a defect that is already there.", "at_100_C": {"easiest direction": {"r²SCAN": -6.4, "PBEsol": -5.7, "RPBE": -3.7, "spread": 2.7}, "perfect crystal": {"r²SCAN": -6.0, "PBEsol": -5.3, "RPBE": -3.7, "spread": 2.3}}, "at_400_C": {"easiest direction": {"r²SCAN": 2.4, "PBEsol": 2.8, "RPBE": 3.9, "spread": 1.5}, "perfect crystal": {"r²SCAN": 2.7, "PBEsol": 3.0, "RPBE": 3.9, "spread": 1.2}}}}, "structures": {"of": "S in place of Al, with one Al vacancy, at the interface, relaxed in r²SCAN", "cell_A": [[8.6688, 5.0049, 0.0], [-8.6688, 5.0049, 0.0], [0.0, 0.0, 23.9776]], "interface_at_z_A": 11.99, "symbols": "Sc N N N N Ti Ti Ti Ti Sc N N N N Ti Ti Ti Ti Sc N N N N Ti Ti Ti Ti Al Al Al Al Al Al Al Al Al Sc Sc Sc Sc Sc Ti Ti Ti Ti N N N N Ti Ti Ti Ti N N N N Ti Ti Ti Ti Sc Sc Sc Sc Sc Ti Ti Ti Ti N N N N Ti Ti Ti Ti N N N N Ti Ti Ti Ti Sc Sc Sc Sc Sc Ti Ti Ti Ti N N N N Ti Ti Ti Ti N N N N Ti Ti Ti Ti Al Al Al Al Al Al Al Al Al Al Al Al Al Al Al Al Al Al Al Al Al Al Al Al Al Al Al Al Al Al Al Al Al Al Al Al Al Al Al Al Al Al Al S", "lowest_form_A": [[1.44, 4.17, 23.0], [1.44, 0.84, 19.34], [2.9, 3.34, 19.35], [4.33, 0.85, 19.35], [-0.01, 3.34, 19.35], [0.01, 0.01, 20.51], [1.44, 2.5, 20.51], [2.88, 0.01, 20.51], [-1.45, 2.51, 20.58], [-1.45, 9.18, 23.0], [-1.45, 5.84, 19.34], [0.01, 8.34, 19.35], [1.44, 5.85, 19.35], [-2.9, 8.34, 19.35], [-2.88, 5.01, 20.51], [-1.45, 7.5, 20.51], [-0.01, 5.01, 20.51], [-4.34, 7.51, 20.58], [4.33, 9.18, 23.0], [4.33, 5.84, 19.34], [5.79, 8.34, 19.35], [7.22, 5.85, 19.35], [2.88, 8.34, 19.35], [2.9, 5.01, 20.51], [4.33, 7.5, 20.51], [5.77, 5.01, 20.51], [1.44, 7.51, 20.58], [0.05, 1.64, 22.81], [-1.45, 4.23, 22.81], [2.84, 1.64, 22.81], [-2.84, 6.65, 22.81], [-4.34, 9.23, 22.81], [-0.05, 6.65, 22.81], [2.94, 6.65, 22.81], [1.44, 9.23, 22.81], [5.73, 6.65, 22.81], [-1.44, 2.5, 1.29], [1.45, 0.83, 3.67], [1.44, 4.17, 6.03], [-1.43, 2.5, 8.43], [1.53, 1.06, 10.59], [2.88, -0.0, 13.16], [-1.45, 2.51, 13.12], [5.77, -0.0, 13.17], [1.45, 2.54, 13.16], [1.44, 4.18, 14.35], [-0.01, 1.68, 14.33], [-1.45, 4.17, 14.34], [2.9, 1.68, 14.32], [-0.0, 3.34, 15.57], [4.33, 0.84, 15.55], [2.89, 3.34, 15.57], [1.44, 0.84, 15.55], [1.44, 2.51, 16.84], [0.0, 0.01, 16.84], [-1.45, 2.51, 16.84], [2.89, 0.01, 16.84], [0.0, 1.67, 18.11], [1.44, 4.18, 18.12], [2.89, 1.67, 18.11], [-1.45, 4.18, 18.12], [-4.33, 7.5, 1.29], [-1.44, 5.83, 3.67], [-1.45, 9.17, 6.06], [-4.38, 7.53, 8.54], [-1.48, 5.87, 10.67], [-0.02, 5.02, 13.19], [-4.36, 7.53, 13.04], [2.87, 4.98, 13.15], [-1.44, 7.52, 13.17], [-1.44, 9.18, 14.33], [-2.9, 6.68, 14.31], [-4.34, 9.17, 14.32], [0.0, 6.69, 14.34], [-2.89, 8.35, 15.55], [1.44, 5.84, 15.57], [-0.0, 8.35, 15.56], [-1.44, 5.84, 15.56], [-1.45, 7.52, 16.84], [-2.9, 5.01, 16.84], [-4.34, 7.51, 16.83], [-0.0, 5.01, 16.84], [-2.89, 6.68, 18.11], [-1.45, 9.18, 18.12], [-0.01, 6.68, 18.12], [-4.34, 9.18, 18.11], [1.45, 7.5, 1.28], [4.34, 5.83, 3.66], [4.36, 9.17, 6.05], [1.45, 7.5, 8.41], [4.26, 5.71, 10.66], [5.79, 5.02, 13.17], [1.44, 7.5, 13.13], [8.67, 5.03, 13.16], [4.32, 7.5, 13.16], [4.33, 9.18, 14.32], [2.88, 6.68, 14.33], [1.44, 9.18, 14.33], [5.78, 6.68, 14.33], [2.89, 8.35, 15.56], [7.22, 5.84, 15.56], [5.77, 8.35, 15.56], [4.33, 5.84, 15.55], [4.33, 7.51, 16.84], [2.89, 5.01, 16.84], [1.44, 7.51, 16.84], [5.78, 5.01, 16.84], [2.89, 6.68, 18.11], [4.33, 9.18, 18.12], [5.78, 6.68, 18.12], [1.44, 9.18, 18.12], [2.88, 0.01, 1.3], [1.45, 2.48, 1.3], [0.02, 0.01, 1.31], [2.9, 3.33, 3.68], [4.34, 0.85, 3.7], [0.01, 3.33, 3.68], [0.02, 1.66, 6.06], [-1.41, 4.14, 6.06], [2.89, 1.67, 6.09], [0.07, 4.95, 8.45], [2.9, 5.08, 8.27], [4.37, 0.68, 10.86], [-0.11, 3.44, 10.88], [-0.01, 5.01, 1.3], [-1.44, 7.48, 1.3], [-2.87, 5.01, 1.3], [0.01, 8.33, 3.68], [1.45, 5.84, 3.67], [-2.89, 8.33, 3.68], [-2.91, 6.68, 6.06], [-4.35, 9.13, 6.04], [0.01, 6.67, 6.04], [-2.87, 9.99, 8.42], [-1.43, 7.54, 8.41], [0.01, 10.01, 8.41], [0.02, 8.44, 10.87], [1.34, 5.9, 10.88], [-2.71, 8.4, 10.87], [5.77, 5.01, 1.3], [4.34, 7.48, 1.3], [2.91, 5.01, 1.3], [5.79, 8.33, 3.68], [7.23, 5.84, 3.69], [2.9, 8.34, 3.67], [2.89, 6.68, 6.02], [1.46, 9.15, 6.03], [5.78, 6.67, 6.05], [2.92, 10.0, 8.4], [4.34, 7.54, 8.42], [5.78, 10.0, 8.4], [5.7, 8.32, 10.87], [7.27, 5.84, 10.86], [2.9, 8.37, 10.87], [2.76, 3.4, 11.2]], "top_of_the_easiest_route_A": [[1.44, 4.17, 23.0], [1.44, 0.84, 19.34], [2.9, 3.34, 19.35], [4.33, 0.85, 19.35], [-0.01, 3.34, 19.35], [0.01, 0.01, 20.51], [1.44, 2.5, 20.51], [2.88, 0.01, 20.51], [-1.45, 2.51, 20.58], [-1.45, 9.18, 23.0], [-1.45, 5.84, 19.34], [0.01, 8.34, 19.35], [1.44, 5.85, 19.35], [-2.9, 8.34, 19.35], [-2.88, 5.01, 20.51], [-1.45, 7.5, 20.51], [-0.01, 5.01, 20.51], [-4.34, 7.51, 20.58], [4.33, 9.18, 23.0], [4.33, 5.84, 19.34], [5.79, 8.34, 19.35], [7.22, 5.85, 19.35], [2.88, 8.34, 19.35], [2.9, 5.01, 20.51], [4.33, 7.5, 20.51], [5.77, 5.01, 20.51], [1.44, 7.51, 20.58], [0.05, 1.64, 22.81], [-1.45, 4.23, 22.81], [2.84, 1.64, 22.81], [-2.84, 6.65, 22.81], [-4.34, 9.23, 22.81], [-0.05, 6.65, 22.81], [2.94, 6.65, 22.81], [1.44, 9.23, 22.81], [5.73, 6.65, 22.81], [-1.46, 2.51, 1.28], [1.41, 0.85, 3.66], [1.4, 4.24, 6.18], [-1.4, 2.68, 8.43], [1.45, 0.86, 10.71], [2.91, 0.0, 13.17], [-1.44, 2.49, 13.13], [5.79, -0.0, 13.15], [1.45, 2.51, 13.19], [1.45, 4.18, 14.34], [-0.0, 1.67, 14.34], [-1.44, 4.16, 14.33], [2.9, 1.67, 14.34], [0.0, 3.34, 15.57], [4.34, 0.83, 15.56], [2.89, 3.34, 15.57], [1.45, 0.83, 15.57], [1.45, 2.51, 16.84], [0.0, 0.0, 16.84], [-1.44, 2.5, 16.84], [2.89, 0.0, 16.84], [0.0, 1.67, 18.12], [1.44, 4.18, 18.12], [2.89, 1.67, 18.12], [-1.44, 4.18, 18.12], [-4.35, 7.52, 1.27], [-1.47, 5.86, 3.64], [-1.51, 9.23, 6.05], [-4.37, 7.48, 8.4], [-1.34, 5.8, 10.46], [0.01, 5.01, 13.16], [-4.34, 7.51, 13.12], [2.9, 5.0, 13.18], [-1.44, 7.51, 13.16], [-1.44, 9.17, 14.33], [-2.89, 6.68, 14.32], [-4.32, 9.17, 14.34], [0.01, 6.68, 14.33], [-2.88, 8.34, 15.56], [1.44, 5.84, 15.57], [0.0, 8.34, 15.57], [-1.44, 5.84, 15.56], [-1.44, 7.51, 16.84], [-2.89, 5.01, 16.84], [-4.33, 7.51, 16.84], [0.0, 5.01, 16.84], [-2.89, 6.68, 18.12], [-1.44, 9.18, 18.12], [-0.0, 6.68, 18.12], [-4.33, 9.18, 18.12], [1.44, 7.52, 1.28], [4.31, 5.85, 3.62], [4.3, 9.22, 6.03], [1.36, 7.31, 8.41], [4.36, 5.85, 10.67], [5.79, 4.99, 13.16], [1.46, 7.52, 13.15], [8.67, 5.0, 13.17], [4.34, 7.51, 13.16], [4.34, 9.18, 14.33], [2.89, 6.68, 14.34], [1.45, 9.18, 14.34], [5.79, 6.67, 14.34], [2.9, 8.35, 15.57], [7.23, 5.83, 15.56], [5.78, 8.35, 15.56], [4.34, 5.84, 15.56], [4.34, 7.51, 16.84], [2.89, 5.01, 16.84], [1.45, 7.51, 16.84], [5.78, 5.0, 16.84], [2.89, 6.68, 18.12], [4.34, 9.18, 18.12], [5.78, 6.68, 18.12], [1.44, 9.18, 18.12], [2.86, 0.02, 1.3], [1.42, 2.48, 1.29], [0.0, 0.02, 1.3], [2.82, 3.36, 3.64], [4.3, 0.88, 3.68], [-0.02, 3.36, 3.68], [-0.05, 1.71, 6.06], [-1.51, 4.17, 5.94], [2.83, 1.68, 6.04], [1.47, 2.49, 8.46], [4.35, 5.22, 8.01], [2.86, 3.39, 10.86], [4.36, 0.79, 10.88], [0.08, 3.34, 10.95], [-0.03, 5.02, 1.3], [-1.45, 7.49, 1.28], [-2.88, 5.03, 1.29], [-0.02, 8.37, 3.66], [1.42, 5.86, 3.68], [-2.89, 8.36, 3.63], [-2.89, 6.69, 6.05], [-4.38, 9.01, 5.82], [-0.04, 6.76, 5.95], [-1.58, 7.81, 8.46], [-0.06, 10.05, 8.41], [-0.03, 8.34, 10.88], [1.5, 5.8, 10.98], [-2.86, 8.35, 10.87], [5.75, 5.03, 1.29], [4.32, 7.49, 1.29], [2.89, 5.03, 1.29], [5.75, 8.36, 3.65], [7.2, 5.88, 3.68], [2.86, 8.35, 3.67], [2.87, 6.71, 6.0], [1.4, 9.17, 6.05], [5.75, 6.73, 6.02], [2.79, 9.98, 8.39], [4.3, 7.7, 8.49], [5.6, 10.04, 8.39], [5.78, 8.38, 10.86], [7.23, 5.78, 10.87], [2.91, 8.36, 10.87], [0.06, 5.04, 8.27]]}, "run_times": ["search for forms and paths on the learned potential PET-MAD (155 atoms): 947 s on 16 vCPUs (AMD EPYC).", "r²SCAN relaxations of forms, paths and saddles in the DFT code, 17 runs (107 to 155 atoms): 218 to 2,612 s each on 8 vCPUs (AMD EPYC, Intel Xeon).", "search for forms and paths on the learned potential PET-MAD, 8 runs (107 to 155 atoms): 2 to 574 s each on 8 vCPUs (AMD EPYC, Intel Xeon).", "r²SCAN single point, with a search for lower electronic states, in the DFT code, 7 runs (155 atoms): 37 to 54 s each on one H100.", "PBEsol stresses of the perfect crystal, for its lattice, in the DFT code (4 atoms): 5 s on 16 vCPUs (AMD EPYC).", "PBEsol single point, with a search for lower electronic states, in the DFT code, 3 runs (155 atoms): 24 to 34 s each on one H100.", "RPBE stresses of the perfect crystal, for its lattice, in the DFT code (4 atoms): 5 s on 16 vCPUs (AMD EPYC).", "RPBE single point, with a search for lower electronic states, in the DFT code, 3 runs (155 atoms): 22 to 28 s each on one H100.", "r²SCAN single point, with a search for lower electronic states, in the DFT code (156 atoms): 36 s on one H200.", "PBEsol single point, with a search for lower electronic states, in the DFT code (156 atoms): 19 s on one H200.", "RPBE single point, with a search for lower electronic states, in the DFT code (156 atoms): 25 s on one H200.", "r²SCAN single point, with a search for lower electronic states, in the DFT code, 5 runs (107 to 108 atoms): 394 to 781 s each on 8 vCPUs (AMD EPYC, Intel Xeon).", "PBEsol single point, with a search for lower electronic states, in the DFT code, 3 runs (107 to 108 atoms): 115 to 328 s each on 8 vCPUs (AMD EPYC, Intel Xeon).", "RPBE single point, with a search for lower electronic states, in the DFT code, 3 runs (107 to 108 atoms): 113 to 156 s each on 8 vCPUs (AMD EPYC, Intel Xeon)."]}